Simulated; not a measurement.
{"series": "Adsorption of the hydrides of Ge, As, Se and Br on fluorinated wurtzite ZnO(10-10), with 11.9 F per nm²", "what_changes": "the element", "about": "These values are gathered from the members' own records, and the series may have further members that aren't given here. A pair of members is compared in the methods that have both. The methods disagree on it if two put it in opposite orders, each by more than any stated margin, and it's otherwise too close to tell if one is within that margin. Signs are counted likewise. A percentage is null where the mean size is within the margin. Agreement between methods doesn't show that they're right.", "quantities": [{"quantity": "adsorption energy, in eV", "methods_and_checks": ["Plane-wave PAW DFT, with one adsorbate in a periodic slab's cell. A learned potential proposed the poses, r²SCAN+rVV10 relaxed the best, and the other functionals took its lowest structure, which they relaxed again on metals and left as it was elsewhere, so another form may be lower in them. Each value is for the lowest structure found in which the adsorbate stays whole, counted from the clean slab and the free adsorbate, and is negative for binding. A member that reacted in every start, or in effect in its lowest structure, is missing. Reactions weren't searched for and no barrier was calculated, so a member with no remark on a lower product may be only metastable too. Members can also differ in their cell, as each one's coverage shows, and unlike surfaces in their slab's thickness and in how fully they're ended."], "members": [{"member": "GeH4", "note": "0.7 per nm²; H partly bonded to the surface's Zn at 2.04 Å; counted from a metastable form of the clean slab; its class is unchecked against measurements", "r²SCAN+rVV10": -0.38, "rev-vdW-DF2": -0.24, "RPBE-D3": -0.29, "HSE06-D3": -0.35, "ωB97M-V": -0.33}, {"member": "AsH3", "note": "0.7 per nm²; As bonded to the surface's Zn at 2.45 Å, with 1 Zn–O bond of the slab opened; counted from a metastable form of the clean slab; its class is unchecked against measurements", "r²SCAN+rVV10": -0.63, "rev-vdW-DF2": -0.58, "RPBE-D3": -0.56, "HSE06-D3": -0.68, "ωB97M-V": -0.63}, {"member": "HBr", "note": "0.7 per nm²; Br partly bonded to the surface's Zn at 3.08 Å, hydrogen-bonded; counted from a metastable form of the clean slab; the search also met a lower product of a reaction, at -1.52 eV in r²SCAN+rVV10; its class is unchecked against measurements", "r²SCAN+rVV10": -0.46, "rev-vdW-DF2": -0.3, "RPBE-D3": -0.25, "HSE06-D3": -0.38, "ωB97M-V": -0.37}], "agreement": {"margin": 0.05, "all methods": {"on_each_member's_sign": {"agree": 3, "disagree": 0}, "on_each_pair's_order": {"agree": 2, "disagree": 0, "too_close_to_tell": 1}}, "rev-vdW-DF2 against r²SCAN+rVV10": {"on_each_member's_sign": {"agree": 3, "disagree": 0}, "on_each_pair's_order": {"agree": 3, "disagree": 0}, "mean_difference": 0.117, "mean_absolute_difference_as_percent_of_the_mean_size": 23.8, "mean_absolute_difference_in_changes_between_members_as_percent_of_their_mean_size": 44.0}, "RPBE-D3 against r²SCAN+rVV10": {"on_each_member's_sign": {"agree": 3, "disagree": 0}, "on_each_pair's_order": {"agree": 2, "disagree": 0, "too_close_to_tell": 1}, "mean_difference": 0.123, "mean_absolute_difference_as_percent_of_the_mean_size": 25.2, "mean_absolute_difference_in_changes_between_members_as_percent_of_their_mean_size": 56.0}, "HSE06-D3 against r²SCAN+rVV10": {"on_each_member's_sign": {"agree": 3, "disagree": 0}, "on_each_pair's_order": {"agree": 2, "disagree": 0, "too_close_to_tell": 1}, "mean_difference": 0.02, "mean_absolute_difference_as_percent_of_the_mean_size": 10.9, "mean_absolute_difference_in_changes_between_members_as_percent_of_their_mean_size": 52.0}, "ωB97M-V against r²SCAN+rVV10": {"on_each_member's_sign": {"agree": 3, "disagree": 0}, "on_each_pair's_order": {"agree": 2, "disagree": 0, "too_close_to_tell": 1}, "mean_difference": 0.0467, "mean_absolute_difference_as_percent_of_the_mean_size": 9.5, "mean_absolute_difference_in_changes_between_members_as_percent_of_their_mean_size": 36.0}}}]}